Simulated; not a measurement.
{"series": "Pairs of F on a site of O with a defect on a site of Al in α-Al2O3, at the charge +2", "what_changes": "the partner", "about": "These values are gathered from the members' own records, and the series may have further members that aren't given here. A pair of members is compared in the methods that have both. The methods disagree on it if two put it in opposite orders, each by more than any stated margin, and it's otherwise too close to tell if one is within that margin. Signs are counted likewise. A percentage is null where the mean size is within the margin. Agreement between methods doesn't show that they're right.", "quantities": [{"quantity": "the relaxation volume with the Fermi level tied to the conduction band's edge, in Å³", "methods_and_checks": ["Plane-wave PAW DFT, from supercells' stresses, with each method on its own lattice. Against measurements, and as a share of their mean size, HSE06 missed the volumes of 12 dopants in Si, Ge, GaAs and diamond by 20% on average, the pressure shifts of 16 levels in Si, Ge, GaAs and InP by 19%, and the traceless dipoles of 6 defects in Si and diamond by 26%, with every clear sign right. Most of those levels' shifts are largely the band's own. No other host was checked, and so no oxide or nitride."], "members": [{"member": "C on a site of Al", "HSE06": 19.7, "DD-r²SCAN": 18.8, "r²SCAN": 19.1}, {"member": "Ge on a site of Al", "note": "In the search this pair lay above its separated parts at every Fermi level, so it isn't bound, and would last only while they can't move.", "HSE06": 21.0, "DD-r²SCAN": 20.1, "r²SCAN": 20.6}], "agreement": {"margin": 0.7, "all methods": {"on_each_member's_sign": {"agree": 2, "disagree": 0}, "on_each_pair's_order": {"agree": 1, "disagree": 0}}, "DD-r²SCAN against HSE06": {"on_each_member's_sign": {"agree": 2, "disagree": 0}, "on_each_pair's_order": {"agree": 1, "disagree": 0}, "mean_difference": -0.9, "mean_absolute_difference_as_percent_of_the_mean_size": 4.4, "mean_absolute_difference_in_changes_between_members_as_percent_of_their_mean_size": 0.0}, "r²SCAN against HSE06": {"on_each_member's_sign": {"agree": 2, "disagree": 0}, "on_each_pair's_order": {"agree": 1, "disagree": 0}, "mean_difference": -0.5, "mean_absolute_difference_as_percent_of_the_mean_size": 2.5, "mean_absolute_difference_in_changes_between_members_as_percent_of_their_mean_size": 15.4}}}]}